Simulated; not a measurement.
{"material": "Fm-3m NaBr(110) on F-43m BeS(110)", "family": "junctions of semiconductors and insulators", "design": {"substrate": "BeS", "film": "NaBr", "fit": 1}, "method": "One abrupt interface between two stoichiometric slabs in vacuum, at 0 K, with the film strained to the substrate. Indices are on the axes of each space group's standard setting. Each crystal was relaxed beforehand in r²SCAN+rVV10 in VASP. The learned potential PET-MAD ranked its faces and endings, and with D3 chose the arrangement, and but for magnetic metals and some other magnets set the film's thinning and inner displacements and each slab's far face, which DFT holds as they are. r²SCAN+rVV10 in our DFT code (PAW, 480 eV, dipole correction) relaxed up to 6 Å on each side of the interface, and the same atoms of each slab alone, for up to three pairs of endings. The values are those of the pair with the highest work of separation less the cost of its two cuts, which is the potential's less what the bare slabs gain in DFT. Band edges are those of the unstrained bulk crystals in HSE06, plus any spin–orbit shift from r²SCAN in VASP, lined up by the atoms' potentials in each slab's middle, and followed to the interface along any field there.", "check_against_measurements": {"summary": "The valence offsets were compared with published measurements on 103 pairs, whatever face was measured, and the conduction offsets on 40, many of them derived from measured gaps. They were 0.91 and 0.93 eV off (root mean square). Half of the valence offsets were within 0.38 eV, but 19 missed by over 1 eV, and the worst by 3.9 eV. Sorted afterwards, those with a face that is said to be made neutral by a partly filled plane, or with a warning of a field, did no better than predicting no change, and those with a gap of over 6 eV were about 1.2 eV off. The work and the dipole are unchecked. About a fifth of the library was added after this comparison: most of its magnets, ordered alloys and semimetals, every crystal of over 24 atoms, and those with Pr, Nd or a noble gas.", "properties": {"valence offset": {"bar": "missed, with a mean error in a change of 0.92 eV, against a bar of 0.35 and 1.76 for predicting no change", "least_change_taken_as_resolved": "0.95 eV"}, "conduction offset": {"bar": "missed, with a mean error in a change of 0.70 eV, against a bar of 0.35 and 1.42 for predicting no change", "least_change_taken_as_resolved": "0.95 eV"}}}, "known_limit": "Our DFT code often warns that a k-mesh, which is shifted off Γ, lacks the crystal's symmetry. For 107 bulk crystals with that warning, the HSE06 gaps were within 0.1 eV of VASP's. Its effect on the slabs is untested.", "warnings": ["Nothing tests how far the two crystals would react in time, or whether this interface could be grown. Other faces, endings or oxygen contents can give very different values."], "substrate": {"formula": "BeS", "space_group": "F-43m", "lattice_lengths_A": [4.865, 4.865, 4.865], "face": "(110)", "cells_in_the_ending": 1, "outer_planes_before_relaxing": "BeS, BeS at 1.7 Å", "on_the_relaxed_bare_face": "each element's outermost atom lies at a depth of 0.0 Å for S and 0.5 Å for Be", "hse06_gap_eV": 4.08, "r2scan_rvv10_gap_without_spin_orbit_coupling_eV": 3.53, "spin_orbit_coupling_included": false, "bare_ionisation_energy_eV": 7.17, "bare_electron_affinity_eV": 3.1}, "film": {"formula": "NaBr", "space_group": "Fm-3m", "lattice_lengths_A": [5.89, 5.89, 5.89], "face": "(110)", "cells_in_the_ending": 1, "outer_planes_before_relaxing": "NaBr, NaBr at 2.1 Å", "on_the_relaxed_bare_face": "each element's outermost atom lies at a depth of 0.0 Å for Br and 0.2 Å for Na", "note": "The lattice lengths are the unstrained crystal's, and the bare levels the strained film's.", "hse06_gap_eV": 5.34, "r2scan_rvv10_gap_without_spin_orbit_coupling_eV": 5.01, "spin_orbit_coupling_included": true, "bare_ionisation_energy_eV": 6.97, "bare_electron_affinity_eV": 1.63}, "fit": "2 cells of NaBr(110) on 3 of BeS(110), with [001] along [1-1-2], in 50.2 Å² and 102 atoms; the film is strained by +1.1% and +1.1% in the plane and −0.8% along its normal", "values": {"valence_offset_eV": -1.74, "conduction_offset_eV": -0.48, "work_of_separation_J_per_m2": 0.3, "shortest_distance_across_A": 2.48, "interface_dipole_eV": -1.95, "alignment": "staggered (type II), with the lower conduction edge in NaBr and the higher valence edge in BeS"}, "standard_errors": {}, "definitions": {"valence_offset_eV": "The film's valence edge less the substrate's.", "conduction_offset_eV": "The film's conduction edge less the substrate's.", "work_of_separation_J_per_m2": "The energy to part the interface into two relaxed slabs, with the film still strained.", "shortest_distance_across_A": "The shortest distance between an atom of the substrate and one of the film.", "interface_dipole_eV": "How far joining raises the film's levels against the substrate's, from where a common vacuum level puts them."}, "search": ["the learned potential PET-MAD, with D3's dispersion, relaxed 32 placings, and has a work of separation of 0.35 J/m² for this one", "BeS ends, before relaxing and in one cell of its face, in BeS, BeS at 1.7 Å", "NaBr ends, before relaxing and in one cell of its face, in NaBr, NaBr at 2.1 Å"], "other_endings": [], "bonding": "shortest distance across 2.48 Å (Br–Be, the film's atom first); contacts within 1.17 times their covalent radii and 0.7 Å of both atoms' shortest: Br–Be 4.0 per nm² at 2.48–2.50 Å, Na–S 4.0 per nm² at 2.63–2.70 Å", "structure": {"cell_A": [[3.44, 4.865, 0.0], [-6.88, 4.865, 0.0], [0.0, 0.0, 50.4]], "symbols": "Be S Be S Be S Be S Be S Be S Be S Be S Be S Be S Be S Be S Be S Be S Be S Be S Be S Be S Be S Be S Be S Be S Be S Be S Be S Be S Be S Be S Be S Be S Be S Be S Be S Na Br Na Br Na Br Na Br Na Br Na Br Na Br Na Br Na Br Na Br Na Br Na Br Na Br Na Br Na Br Na Br Na Br Na Br", "substrate_atoms": 66, "positions_from_the_learned_potential_A": [[-3.44, 4.53, 7.67], [-1.72, 8.45, 7.18], [-1.72, 7.3, 8.93], [-3.44, 6.08, 8.98], [-3.44, 4.86, 10.71], [-1.72, 8.51, 10.68], [-1.72, 7.3, 12.41], [-3.44, 6.08, 12.41], [-3.44, 4.86, 14.13], [-1.72, 8.51, 14.13], [-1.72, 7.3, 15.85], [-3.44, 6.08, 15.85], [-3.44, 4.86, 17.57], [-5.16, 3.65, 17.57], [-1.72, 7.3, 19.29], [-3.44, 6.08, 19.29], [-3.43, 4.87, 21.0], [-5.15, 3.65, 20.99], [-1.69, 7.29, 22.73], [-3.42, 6.1, 22.71], [-3.43, 4.84, 24.38], [-5.15, 3.68, 24.4], [-3.44, 9.39, 7.67], [1.72, 3.59, 7.18], [-5.16, 7.3, 8.93], [0.0, 1.22, 8.98], [-3.44, 9.73, 10.71], [1.72, 3.64, 10.68], [-5.16, 7.3, 12.41], [0.0, 1.22, 12.41], [-6.88, 4.86, 14.13], [1.72, 3.65, 14.13], [-5.16, 7.3, 15.85], [0.0, 1.22, 15.85], [-6.88, 4.86, 17.57], [1.72, 3.65, 17.57], [-5.16, 7.3, 19.29], [0.0, 1.22, 19.29], [-3.44, 9.73, 20.98], [1.72, 3.65, 20.99], [-5.14, 7.3, 22.71], [-0.01, 1.25, 22.68], [-3.46, 9.41, 23.95], [1.75, 3.57, 24.43], [-0.0, 4.53, 7.67], [-1.72, 3.59, 7.18], [-1.72, 2.43, 8.93], [0.0, 6.08, 8.98], [0.0, 4.86, 10.71], [-1.72, 3.64, 10.68], [-1.72, 2.43, 12.41], [0.0, 6.08, 12.41], [0.0, 4.86, 14.13], [-1.72, 3.65, 14.13], [-1.72, 2.43, 15.85], [0.0, 6.08, 15.85], [0.0, 4.86, 17.57], [-1.72, 3.65, 17.57], [-1.72, 2.43, 19.29], [0.0, 6.08, 19.29], [-0.01, 4.86, 21.02], [-1.73, 3.64, 20.99], [-1.77, 2.44, 22.72], [-0.01, 6.05, 22.77], [0.01, 4.65, 24.38], [-1.76, 3.6, 24.42], [-5.12, 4.4, 43.0], [-3.4, 6.82, 43.22], [1.76, 3.18, 41.22], [0.04, 0.75, 41.1], [-5.13, 4.39, 39.03], [-3.4, 6.82, 39.07], [1.76, 3.18, 36.99], [0.04, 0.74, 36.99], [-5.12, 4.39, 34.93], [-3.4, 6.82, 34.93], [1.76, 3.18, 32.86], [0.04, 0.74, 32.86], [-5.13, 4.46, 30.85], [-3.46, 6.92, 30.68], [1.7, 3.21, 28.43], [0.04, 0.73, 28.6], [-1.86, 8.6, 27.01], [-3.52, 5.99, 26.45], [-1.68, 1.97, 43.0], [0.04, 4.39, 43.22], [-1.68, 5.61, 41.22], [-3.4, 3.18, 41.1], [-1.69, 1.96, 39.03], [0.04, 4.39, 39.07], [-1.68, 5.61, 36.99], [-3.4, 3.18, 36.99], [-1.68, 1.96, 34.93], [0.04, 4.39, 34.93], [-1.68, 5.61, 32.86], [-3.4, 3.18, 32.86], [-1.66, 1.87, 30.85], [0.05, 4.32, 30.73], [-1.75, 5.57, 28.82], [-3.38, 3.15, 28.98], [-1.51, 2.47, 26.83], [0.1, 5.19, 26.7]], "relaxed_positions_A": [[-3.44, 4.53, 7.67], [-1.72, 8.45, 7.18], [-1.72, 7.3, 8.93], [-3.44, 6.08, 8.98], [-3.44, 4.86, 10.71], [-1.72, 8.51, 10.68], [-1.72, 7.3, 12.41], [-3.44, 6.08, 12.41], [-3.44, 4.86, 14.13], [-1.72, 8.51, 14.13], [-1.72, 7.3, 15.85], [-3.44, 6.08, 15.85], [-3.44, 4.86, 17.57], [-5.16, 3.65, 17.57], [-1.72, 7.3, 19.29], [-3.44, 6.08, 19.29], [-3.43, 4.87, 21.0], [-5.15, 3.65, 21.0], [-1.69, 7.29, 22.74], [-3.42, 6.1, 22.72], [-3.42, 4.83, 24.36], [-5.14, 3.68, 24.42], [-3.44, 9.39, 7.67], [1.72, 3.59, 7.18], [-5.16, 7.3, 8.93], [0.0, 1.22, 8.98], [-3.44, 9.73, 10.71], [1.72, 3.64, 10.68], [-5.16, 7.3, 12.41], [0.0, 1.22, 12.41], [-6.88, 4.86, 14.13], [1.72, 3.65, 14.13], [-5.16, 7.3, 15.85], [0.0, 1.22, 15.85], [-6.88, 4.86, 17.57], [1.72, 3.65, 17.57], [-5.16, 7.3, 19.29], [0.0, 1.22, 19.29], [-3.44, 9.72, 20.97], [1.72, 3.65, 20.99], [-5.14, 7.3, 22.72], [-0.01, 1.25, 22.69], [-3.46, 9.42, 23.96], [1.75, 3.57, 24.45], [-0.0, 4.53, 7.67], [-1.72, 3.59, 7.18], [-1.72, 2.43, 8.93], [0.0, 6.08, 8.98], [0.0, 4.86, 10.71], [-1.72, 3.64, 10.68], [-1.72, 2.43, 12.41], [0.0, 6.08, 12.41], [0.0, 4.86, 14.13], [-1.72, 3.65, 14.13], [-1.72, 2.43, 15.85], [0.0, 6.08, 15.85], [0.0, 4.86, 17.57], [-1.72, 3.65, 17.57], [-1.72, 2.43, 19.29], [0.0, 6.08, 19.29], [-0.01, 4.86, 21.02], [-1.73, 3.64, 21.0], [-1.76, 2.44, 22.73], [-0.0, 6.05, 22.78], [0.01, 4.65, 24.37], [-1.76, 3.6, 24.44], [-5.14, 4.4, 43.07], [-3.41, 6.82, 43.3], [1.75, 3.18, 41.29], [0.02, 0.75, 41.17], [-5.14, 4.39, 39.1], [-3.42, 6.82, 39.15], [1.74, 3.17, 37.06], [0.02, 0.74, 37.06], [-5.14, 4.39, 35.0], [-3.42, 6.82, 35.0], [1.74, 3.17, 32.93], [0.02, 0.74, 32.93], [-5.15, 4.47, 30.9], [-3.46, 6.91, 30.79], [1.72, 3.17, 28.47], [0.03, 0.73, 28.69], [-1.86, 8.63, 27.05], [-3.52, 6.05, 26.53], [-1.7, 1.97, 43.07], [0.03, 4.39, 43.3], [-1.69, 5.61, 41.29], [-3.42, 3.18, 41.17], [-1.7, 1.96, 39.1], [0.02, 4.39, 39.15], [-1.7, 5.61, 37.06], [-3.42, 3.17, 37.06], [-1.7, 1.96, 35.0], [0.02, 4.39, 35.0], [-1.7, 5.61, 32.93], [-3.42, 3.17, 32.93], [-1.67, 1.87, 30.89], [0.04, 4.32, 30.82], [-1.77, 5.57, 28.89], [-3.4, 3.15, 29.04], [-1.54, 2.45, 26.87], [0.1, 5.12, 26.8]], "largest_force_eV_per_A": 0.052}, "run_times": ["structure search with the learned potential PET-MAD and D3 (102 atoms): 211 s on 16 vCPUs (AMD EPYC).", "r²SCAN+rVV10 potentials and edges of a bulk crystal in our DFT code, 2 runs (2 atoms): 4 s each on 16 vCPUs (AMD EPYC).", "HSE06 band edges of a bulk crystal in our DFT code, 2 runs (2 atoms): 5 to 6 s each on 16 vCPUs (AMD EPYC).", "r²SCAN+rVV10 relaxation of a slab in our DFT code, 3 runs (36 to 102 atoms): 36 to 183 s each on 16 vCPUs (AMD EPYC, Intel Xeon).", "r²SCAN+rVV10 single point of a slab in our DFT code, 3 runs (36 to 102 atoms): 24 to 95 s each on 16 vCPUs (Intel Xeon)."]}